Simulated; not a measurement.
{"material": "amorphous Si₄₇Y₄₅La₈ oxide", "family": "silicate, aluminate and oxynitride glasses", "design": {"Al": 0, "Mg": 0, "Sr": 0, "La": 8, "Y": 45, "Sc": 0, "Ta": 0, "Ti": 0, "nitrogen": 0}, "nominal_atomic_percent": {"Si": 17.18, "Y": 16.45, "La": 2.92, "O": 63.44}, "method": "One small cell of this glass, which a learned potential quenched from the melt. r²SCAN in the DFT code relaxed the atoms without spin, in a cell whose volume the potential had set, and HSE06 was run on the result. A gap lies between a cell's highest filled and lowest empty levels at Γ, so tail and defect states count. The formation energy is from the elements' crystals and O₂ and N₂ molecules, with no correction. The quench is many orders of magnitude faster than any real melt's, and the glass has no hydrogen or pores, so a deposited film may be denser or lighter. This composition may crystallise or unmix when it is really melted.", "check_against_measurements": "None of these values has been checked against measurements.", "atoms_in_the_cell": {"La": 2, "O": 52, "Si": 14, "Y": 14}, "shows_crystalline_order": false, "formation_energy_ev_per_atom": -3.411, "r2scan_gap_ev": 4.521, "hse06_gap_ev": 5.589, "relaxation": {"converged": true, "steps": 9, "energy_change_ev": -0.099, "largest_force_left_ev_per_angstrom": 0.032}, "structure_from_the_learned_potential": {"cubic_cell_side_angstrom": 10.396, "positions_angstrom": {"La": [[5.187, 3.408, 4.253], [9.19, 9.477, 6.888]], "O": [[6.85, 6.288, 1.666], [9.382, 6.871, 7.213], [4.694, 9.137, 5.328], [4.724, 5.052, 2.347], [5.954, 5.888, 7.262], [8.887, 1.633, 6.896], [6.605, 0.365, 6.303], [2.523, 8.899, 0.089], [6.047, 2.4, 2.21], [4.161, 7.845, 8.043], [1.446, 2.395, 4.024], [0.174, 8.025, 0.388], [0.868, 5.267, 3.56], [2.452, 3.405, 1.634], [2.708, 6.93, 5.329], [3.599, 1.718, 3.359], [9.42, 5.373, 1.756], [6.339, 10.085, 3.709], [0.632, 8.932, 5.929], [8.84, 5.05, 4.419], [5.828, 10.222, 8.987], [4.832, 5.994, 9.682], [5.071, 2.475, 10.194], [2.194, 6.234, 0.816], [2.653, 2.69, 8.651], [1.923, 8.187, 2.533], [9.427, 0.626, 4.467], [1.012, 5.133, 6.38], [10.367, 3.152, 0.332], [0.424, 1.23, 8.775], [9.549, 7.417, 3.366], [6.633, 2.605, 7.661], [0.147, 4.908, 8.845], [4.675, 7.637, 2.56], [2.407, 10.379, 4.711], [2.801, 0.231, 7.899], [9.009, 4.315, 6.939], [8.674, 10.071, 9.227], [7.353, 2.551, 4.977], [7.133, 0.869, 0.576], [6.1, 5.952, 4.266], [9.295, 9.861, 1.872], [1.54, 0.772, 1.923], [6.929, 8.593, 0.191], [9.073, 2.895, 2.632], [3.329, 5.406, 7.513], [4.702, 0.13, 1.192], [1.397, 1.881, 6.356], [3.227, 4.517, 4.913], [7.343, 8.414, 5.677], [3.946, 1.969, 5.879], [7.962, 3.806, 0.201]], "Si": [[1.696, 7.776, 0.924], [9.211, 3.784, 1.291], [7.194, 10.028, 9.862], [7.342, 1.833, 6.436], [1.776, 1.514, 7.928], [10.139, 5.449, 7.372], [2.577, 5.474, 6.043], [2.545, 1.595, 5.096], [2.191, 2.126, 2.544], [5.596, 1.461, 0.957], [6.246, 9.527, 5.243], [9.785, 5.793, 3.366], [5.685, 6.366, 2.777], [4.636, 6.27, 8.069]], "Y": [[0.359, 10.326, 0.238], [2.763, 5.993, 3.099], [4.019, 9.739, 3.156], [1.856, 4.245, 10.1], [2.813, 8.844, 6.449], [0.382, 9.468, 3.759], [7.568, 6.171, 5.912], [4.655, 8.516, 10.114], [5.886, 4.486, 0.504], [4.693, 1.618, 8.108], [9.089, 2.968, 8.755], [8.611, 7.707, 1.354], [7.974, 0.973, 2.882], [9.773, 2.933, 4.962]]}}, "structure_relaxed_by_dft": {"cubic_cell_side_angstrom": 10.396, "positions_angstrom": {"La": [[5.166, 3.418, 4.243], [9.195, 9.526, 6.913]], "O": [[6.869, 6.271, 1.65], [9.381, 6.828, 7.188], [4.7, 9.111, 5.332], [4.731, 5.064, 2.349], [5.968, 5.862, 7.26], [8.85, 1.627, 6.904], [6.567, 0.375, 6.316], [2.545, 8.887, 0.077], [6.017, 2.441, 2.196], [4.215, 7.838, 8.072], [1.451, 2.397, 4.04], [0.183, 8.063, 0.374], [0.863, 5.233, 3.571], [2.44, 3.415, 1.657], [2.674, 6.963, 5.31], [3.596, 1.688, 3.358], [9.448, 5.349, 1.746], [6.333, 10.083, 3.722], [0.642, 8.953, 5.999], [8.824, 5.025, 4.408], [5.841, 10.234, 9.015], [4.814, 5.921, 9.668], [5.083, 2.468, 10.178], [2.156, 6.234, 0.806], [2.648, 2.7, 8.645], [1.913, 8.182, 2.518], [9.418, 0.593, 4.495], [1.023, 5.131, 6.364], [10.375, 3.102, 0.334], [0.438, 1.222, 8.767], [9.541, 7.385, 3.362], [6.579, 2.645, 7.599], [0.143, 4.882, 8.83], [4.689, 7.66, 2.431], [2.402, 10.356, 4.722], [2.826, 0.24, 7.897], [9.053, 4.251, 6.911], [8.685, 10.135, 9.28], [7.346, 2.52, 4.949], [7.131, 0.89, 0.611], [6.072, 6.069, 4.253], [9.281, 9.839, 1.905], [1.511, 0.795, 1.933], [6.948, 8.62, 0.219], [9.082, 2.873, 2.62], [3.326, 5.444, 7.481], [4.701, 0.143, 1.207], [1.383, 1.844, 6.369], [3.242, 4.566, 4.884], [7.378, 8.442, 5.671], [3.925, 1.982, 5.874], [7.974, 3.79, 0.196]], "Si": [[1.701, 7.786, 0.908], [9.221, 3.766, 1.283], [7.203, 10.053, 9.899], [7.319, 1.837, 6.42], [1.791, 1.509, 7.934], [10.139, 5.416, 7.347], [2.574, 5.505, 6.016], [2.527, 1.579, 5.101], [2.2, 2.124, 2.558], [5.589, 1.47, 0.961], [6.249, 9.526, 5.255], [9.788, 5.767, 3.361], [5.681, 6.393, 2.738], [4.65, 6.253, 8.064]], "Y": [[0.324, 10.365, 0.276], [2.74, 6.006, 3.083], [4.036, 9.726, 3.175], [1.846, 4.25, 10.116], [2.824, 8.843, 6.484], [0.385, 9.441, 3.8], [7.562, 6.208, 5.883], [4.683, 8.509, 10.158], [5.901, 4.471, 0.522], [4.695, 1.612, 8.102], [9.112, 2.948, 8.749], [8.633, 7.705, 1.347], [7.969, 0.967, 2.906], [9.772, 2.94, 4.975]]}}, "run_times": ["a learned potential's quench at 7 K/ps in LAMMPS, 4 melts to a run, 4 runs (402 atoms): 3,582 to 4,452 s each on 4 vCPUs (AMD EPYC).", "a learned potential's quench of 6 small cells in LAMMPS (82 atoms): 290 s on 4 vCPUs (AMD EPYC).", "r²SCAN relaxation, 6 runs (82 atoms): 23 to 101 s each on 16 vCPUs (AMD EPYC).", "r²SCAN single point, 6 runs (82 atoms): 8 to 12 s each on 16 vCPUs (AMD EPYC, Intel Xeon).", "HSE06 single point, 6 runs (82 atoms): 21 to 54 s each on 16 vCPUs (AMD EPYC, Intel Xeon)."]}